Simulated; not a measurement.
{"film": "amorphous In–Ga–Zn oxide (In:Ga:Zn = 1:1:2)", "defect": "a doubly ionised oxygen vacancy", "series": "Oxygen vacancies in whole cells of amorphous In–Ga–Zn oxides, from film to film", "method": "Plane-wave PAW DFT in our DFT code, at the one k-point (¼, ¼, ¼) and at the film's own fixed lattice. r²SCAN found the structures, with the middle of a smooth cutoff at 330 eV in the searches and then at 540 eV. HSE06, DD-PBE0 and HISS are single points at those structures, at 510 eV. DD-PBE0 has 1/ε∞ = 0.28 of exact exchange, by the film's calculated ε∞, and HISS is a double range-separated hybrid. An even number of electrons was relaxed without spin, and then tested for a lower magnetic state in r²SCAN, but not in the hybrids. \"HSE06, relaxed\" has each structure converged again in HSE06. The search alone was at the k-point (½, ½, ½). A site is named by the metals about its O in the perfect film. A vacancy's site is the O's place that is left over when all O are matched to those by the least movement. The vacancy was relaxed at every O, and again with each near O halfway into it. Further starts came from a learned potential, which relaxed nine hard shakes at every O, and annealed the 16 lowest sites for 16 ps at up to 900 K. The neutral vacancy was relaxed at every O and about the lowest ionised forms, with metals drawn together, but had no anneal of its own, which may raise the level. A neutral form counts only if it keeps its electrons, though one that gives them to the conduction band may lie lower. A minimum or a hop wasn't kept if its atoms that move over 0.5 Å (16 or more, for a neutral form) form a chain across the cell, and so join their own images. A glass can relax for good when it's disturbed. So at low or limiting minima the defect was undone and the film relaxed, and any gain of over 0.05 eV was added back there, and at each minimum that is nearer to that film than to the first. That test can miss a gain, so a low site may still owe some of its depth to one. It can also find a gain that a form hadn't taken, which puts that form too high. A vacancy's O was put back in its own place and in other holes, 24 of them for the lowest sites. Hops between those minima were then tried in rounds, the likeliest to carry the flow first, by nudged elastic bands, and each saddle was converged and relaxed down both sides. It gets the lesser of their gains, and lies no lower than either. A converged elastic band also joins its own ends, at its top, and a low one that failed to was run longer, with twice the images. A band can step over a narrow saddle or a gain, or pass through a minimum or a hop that spans the cell, and so may join its ends too low. A minimum's chain across the cell was counted from the first film. But once the search had ended, up to two refused minima of charge +2 were tested further, if they lay over 0.05 eV under the lowest and had no chain as counted from a film that had relaxed for good. Each was kept if it stayed that low after more tests for a gain, and also after allowing for its change against plain vacancies in a cell four times as large. A gain that those tests found was also added back at any kept minimum that is nearer to its film than to every earlier one. The long-range barrier is the top of the lowest way that was found from a site to its own periodic image, over the cell's lowest site, without the zero-point energy. The diffusivity D is that of one defect in equilibrium on the whole periodic network, as the mean of three axes. The search aims at the lowest way in any direction, so D is often that of one channel, which repeats from cell to cell. Rates are from harmonic transition-state theory with quantum modes and no thermal expansion, times Skodje and Truhlar's tunnelling factor for a parabolic barrier. A prefactor is one saddle's rate divided by exp(−barrier/kT), so it includes the zero-point energy, which the barrier leaves out. Every method's rate has r²SCAN's prefactor, in which any other mode within 15 cm⁻¹ of zero counts as 15. The modes are the whole cell's, at the search's settings. A site's share of the time includes its vibrations' free energy, and a rate from the lowest site counts only for that site's share. Only the sites and saddles that matter most were converged at 540 eV, and have their own hybrids and modes. The rest keep the search's energies, moved as those moved on average, though a hybrid can reorder them by a few tenths of an eV. A linear fit of ours, of the hybrids' energies to interatomic distances, then picked any further minima of charge +2 that a hybrid might put under the lowest, and up to three of those were converged too. One was passed over if it lay in another relaxed film, or if its own or a neighbour's undoing showed a gain in r²SCAN, or by that fit one of over half its depth in a hybrid. No value is the fit's. It also picked saddles to converge, where their assumed heights made a hybrid's way across seem too low or too high. A step's free energy is never taken as lower than that of either end. Where unconverged minima more than halved D in that way, the weightiest were converged too. A missed hop would make D too low, and a missed deeper site too high. A real film also has rarer and deeper sites than one cell, and other defects that trap, so fewer defects should move more slowly there. A formation energy has the Fermi level at the same method's conduction edge, with the atoms at rest, counts O from ½O₂ and H from ½H₂, and has Kumagai and Oba's correction for a charge's images, as the mean over the cell's converged structures at that charge. The level is the Fermi level at which the lowest forms that were found at the two charges tie, wherever they lie in the cell. It's counted from that edge, so one in the gap is negative. D is the vacancy's, as the net flow of O that it carries, and not a tracer's. D at the edge is for the Fermi level at the conduction edge, if the ionised vacancy freely becomes the cell's lowest neutral one, which is assumed not to move. That one's hops would raise it, and a lower neutral form would lower it. It leaves out the charge +1, and the change in vibrations between those two. In, Ga and Zn count as bonded to O within 2.65, 2.35 and 2.5 Å, and to H within 2.45, 2.2 and 2.25. A bond to O is broken or made if it passes that by 0.15 Å on both sides.", "film's_making": "The film is modelled by 8 cubic, periodic and stoichiometric cells of 162 atoms, with no surface and no hydrogen of their own. A learned potential cooled each from a melt, at 30 K/ps from 1,900 to 700 K, at no pressure. Most compositions were cooled more slowly, but those like this one then tend to crystallise. r²SCAN relaxed the cells to zero pressure, though a cube keeps a shear stress of about 1 GPa, and aged them: it put a vacancy (neutral, and +2) or a proton at each O, or a hydride beside each metal atom, relaxed, undid that and relaxed again, and kept any form that was over 0.04 eV lower with no O–O or metal–metal bond. A wider search can still find lower ones. A sputtered or ALD film isn't made so, and its structure may differ.", "known_errors": "An ionised vacancy's change fills much of so small a cell, so one cell's figures are rough. In six cells of different compositions, r²SCAN's search went on with more starts at every O, about 65% more hops and a longer anneal at 1,000 K. That found a lower way across in three, by 0.10 to 0.32 eV, and moved the barrier by 0.13 eV (root mean square; 9%) and D at 300 °C by 0.9 of a decade. In 12 cells the lowest site and the two weightiest saddles were converged again in a cell eight times as large, in r²SCAN at the lower cutoff and with no new search. The heights of 19 saddles moved by 0.27 eV (root mean square; 19% of the mean barrier), and by up to 0.8, while 5 didn't converge. None of those cells was of lowered density. A minimum that is nearer to several relaxed films than to the first takes the greatest of their gains, which may be too much. At the search's own sites every method takes r²SCAN's gain, which the lowest has in about a third of the cells. Some of a site's depth in a hybrid may be a gain of the film's that r²SCAN lacks. The remaining tests were of single hops in such films. At the full cutoff and with opposite finite differences, 12 hops' r²SCAN prefactors moved by 0.08 of a decade (root mean square; 20%), but the harmonic approximation itself wasn't tested. At the same structures, 31 r²SCAN barriers differed in VASP by 0.05 eV (root mean square; 6%). Against the RPA at the same structures, 36 barriers of defects with H were on average 12% lower in r²SCAN, and 7 to 8% in HSE06 and DD-PBE0, while HISS's scattered by 12%. For 24 of bare vacancies, the root mean square difference was 5% in HSE06 and DD-PBE0, 10% in r²SCAN and 14% in HISS.", "lab_check": "We found no measured barrier or rate that is known to be this defect's, so these values are unchecked. Models of films' anneals and transistors' drift that were built on like calculations have missed their tests against measurements.", "cell": {"name": "cell 6", "atoms": "In18 Ga18 Zn36 O90", "side_Å": 12.8, "film's_density_g/cm³": 5.67, "defects_per_cm³": "5e+20"}, "search": "672 relaxations and 630 tried hops gave 550 minima and 299 saddles that were kept. Of those, 6 sites and 9 tops were converged at 540 eV and kept, which in r²SCAN at 300 °C have 99% of the defect's time and 85% of the resistance. The main ones are given.", "lowest_sites": [{"site": "O 119 (In2Zn2)", "film's_change": {"furthest_move": "Ga by 1.29 Å", "move_over_0.5_Å": "1 Ga, 5 Zn, 2 In and 6 O", "bonds_broken": "1 In–O, 1 Ga–O and 8 Zn–O", "bonds_made": "4 In–O, 2 Ga–O and 7 Zn–O"}, "over_the_lowest_eV": {"r²SCAN": 0.0, "HSE06": 0.09, "DD-PBE0": 0.14, "HISS": 0.4, "HSE06, relaxed": 0.1}, "share_of_the_defect's_time_in_r²SCAN": {"100 °C": "93%", "400 °C": "80%"}}, {"site": "O 119 (In2Zn2)", "film's_change": {"furthest_move": "Zn by 1.32 Å", "move_over_0.5_Å": "5 Zn, 1 Ga, 2 In and 4 O", "bonds_broken": "1 In–O, 1 Ga–O and 7 Zn–O", "bonds_made": "4 In–O, 2 Ga–O and 6 Zn–O"}, "over_the_lowest_eV": {"r²SCAN": 0.08, "HSE06": 0.16, "DD-PBE0": 0.22, "HISS": 0.51, "HSE06, relaxed": 0.17}, "share_of_the_defect's_time_in_r²SCAN": {"100 °C": "7%", "400 °C": "17%"}}, {"site": "O 76 (InZn3)", "film's_change": {"furthest_move": "O by 1.20 Å", "move_over_0.5_Å": "6 O and 4 Zn", "bonds_broken": "5 Zn–O", "bonds_made": "3 Zn–O"}, "over_the_lowest_eV": {"r²SCAN": 0.14, "HSE06": 0.0, "DD-PBE0": 0.0, "HISS": 0.03, "HSE06, relaxed": 0.0}, "share_of_the_defect's_time_in_r²SCAN": {"100 °C": "0%", "400 °C": "1%"}}, {"site": "O 76 (InZn3)", "film's_change": {"furthest_move": "O by 0.97 Å", "move_over_0.5_Å": "4 O and 4 Zn", "bonds_broken": "5 Zn–O", "bonds_made": "2 Zn–O"}, "over_the_lowest_eV": {"r²SCAN": 0.2, "HSE06": 0.04, "DD-PBE0": 0.02, "HISS": 0.0, "HSE06, relaxed": 0.04}, "share_of_the_defect's_time_in_r²SCAN": {"100 °C": "0%", "400 °C": "0%"}}], "lowest_way_across_in_r²SCAN": {"steps": 15, "sites": "O 118 (In4), O 72 (InGaZn2), O 149 (Ga2Zn), O 104 (GaZn2), O 92 (InGaZn), O 106 (In2Zn2), O 77 (InZn2), O 89 (InGaZn2), O 118 (In4)"}, "limiting_steps": [{"step": "the film rearranges about the defect", "top": "a saddle", "sites": ["In2Zn2"], "O_moves_Å": 1.37, "film's_change": {"furthest_move": "O by 1.37 Å", "move_over_0.5_Å": "2 O and 3 Zn", "bonds_broken": "3 Zn–O", "bonds_made": "1 Zn–O"}, "moving_O's_metals": "Zn at 1.91 Å (3 O), In at 2.03 Å (5 O), Zn at 2.23 Å (4 O)", "atoms_within_3.5_Å_of_the_moving_O_xyz": "O 0.00 0.00 0.00; Zn -0.63 -1.34 1.20; In 0.21 -0.66 -1.91; Zn -1.73 1.21 0.71; O -2.23 -0.38 1.56; Zn 2.52 1.26 0.66; O -0.72 2.57 1.62; O 1.78 2.60 -0.53; O -0.85 0.57 -3.18", "imaginary_wavenumber_cm⁻¹": 65, "over_the_lowest_site_eV": {"r²SCAN": 1.19, "HSE06": 1.09, "DD-PBE0": 1.1, "HISS": 1.22, "HSE06, relaxed": 1.1}, "prefactor_from_r²SCAN's_lowest_site_THz": {"100 °C": 0.69, "200 °C": 1.1, "300 °C": 1.3, "400 °C": 1.5}, "share_of_the_network's_resistance_in_r²SCAN": {"100 °C": "45%", "400 °C": "30%"}}, {"step": "the film rearranges about the defect", "top": "a saddle", "sites": ["In2Zn2"], "O_moves_Å": 1.39, "film's_change": {"furthest_move": "O by 1.39 Å", "move_over_0.5_Å": "2 O and 4 Zn", "bonds_broken": "2 Zn–O", "bonds_made": "4 Zn–O"}, "moving_O's_metals": "Zn at 1.91 Å (3 O), In at 2.03 Å (5 O), Zn at 2.25 Å (4 O)", "atoms_within_3.5_Å_of_the_moving_O_xyz": "O 0.00 0.00 0.00; Zn -0.64 -1.34 1.20; In 0.17 -0.70 -1.90; Zn -1.76 1.21 0.70; O -2.25 -0.39 1.54; Zn 2.48 1.23 0.68; O -0.76 2.57 1.60; O 1.77 2.60 -0.49; O -0.91 0.51 -3.18; Zn 0.17 3.48 0.27", "imaginary_wavenumber_cm⁻¹": 70, "over_the_lowest_site_eV": {"r²SCAN": 1.21, "HSE06": 1.1, "DD-PBE0": 1.11, "HISS": 1.2, "HSE06, relaxed": 1.11}, "prefactor_from_r²SCAN's_lowest_site_THz": {"100 °C": 1.1, "200 °C": 1.8, "300 °C": 2.3, "400 °C": 2.7}, "share_of_the_network's_resistance_in_r²SCAN": {"100 °C": "30%", "400 °C": "20%"}}, {"step": "the film rearranges about the defect", "top": "a shallow minimum, from which the path falls with no saddle", "sites": ["In2Zn2"], "O_moves_Å": 0.22, "film's_change": {"furthest_move": "Zn by 0.52 Å", "move_over_0.5_Å": "1 Zn", "bonds_broken": "1 Zn–O"}, "moving_O's_metals": "Ga at 1.89 Å (5 O), Zn at 1.92 Å (5 O), In at 2.02 Å (5 O)", "atoms_within_3.5_Å_of_the_moving_O_xyz": "O 0.00 0.00 0.00; Ga 1.12 -1.05 1.11; Zn -0.93 -1.26 -1.10; In -0.80 1.80 0.47; O 0.51 -2.64 0.27; O 2.74 -0.44 0.19; O 0.46 -0.16 2.82; Zn 1.33 1.77 -1.99; O -2.15 0.12 -2.08; O 1.17 2.44 1.28; O 0.73 0.40 -3.02; O -2.20 -2.26 0.05; O -0.03 2.93 -1.20", "over_the_lowest_site_eV": {"r²SCAN": 1.15, "HSE06": 1.03, "DD-PBE0": 1.02, "HISS": 1.06, "HSE06, relaxed": 1.04}, "share_of_the_network's_resistance_in_r²SCAN": {"100 °C": "5%", "400 °C": "8%"}}, {"step": "O moves into the vacancy", "top": "a saddle", "sites": ["InGaZn2", "In4"], "O_moves_Å": 1.83, "film's_change": {"furthest_move": "O by 1.83 Å", "move_over_0.5_Å": "2 O", "bonds_broken": "2 In–O", "bonds_made": "2 Zn–O"}, "moving_O's_metals": "In at 2.03 Å (5 O), In at 2.05 Å (5 O), Zn at 2.43 Å (4 O)", "atoms_within_3.5_Å_of_the_moving_O_xyz": "O 0.00 0.00 0.00; In 1.21 0.52 1.55; In -1.48 -0.07 -1.42; Zn -1.61 -0.64 1.70; O -0.77 1.05 2.28; O -0.69 -1.96 -1.82; O -2.75 0.18 0.31; O 2.65 -0.78 0.55; In -1.94 2.16 0.78; O -0.45 0.90 -3.07; O -0.88 2.97 -0.94; Ga 0.81 -2.95 -1.35; In 3.11 -0.01 -1.33; In 0.80 2.46 -2.36", "imaginary_wavenumber_cm⁻¹": 158, "over_the_lowest_site_eV": {"r²SCAN": 1.21, "HSE06": 1.17, "DD-PBE0": 1.19, "HISS": 1.39, "HSE06, relaxed": 1.19}, "prefactor_from_r²SCAN's_lowest_site_THz": {"100 °C": 44.0, "200 °C": 55.0, "300 °C": 63.0, "400 °C": 68.0}, "share_of_the_network's_resistance_in_r²SCAN": {"100 °C": "3%", "400 °C": "2%"}, "sets_the_barrier_in": ["HSE06", "DD-PBE0"]}, {"step": "O moves into the vacancy", "top": "a saddle", "sites": ["InGaZn2", "In4"], "O_moves_Å": 2.14, "film's_change": {"furthest_move": "O by 2.14 Å", "move_over_0.5_Å": "3 O, 1 Zn and 1 Ga", "bonds_broken": "2 In–O and 1 Zn–O", "bonds_made": "1 In–O, 1 Ga–O and 2 Zn–O"}, "moving_O's_metals": "In at 2.05 Å (5 O), In at 2.06 Å (5 O), Zn at 2.34 Å (4 O), In at 2.57 Å (6 O)", "atoms_within_3.5_Å_of_the_moving_O_xyz": "O 0.00 0.00 0.00; In -1.35 -0.36 -1.49; In 1.42 0.36 1.44; Zn -1.43 -0.84 1.66; O -0.53 0.80 2.31; In -1.63 1.86 0.69; O -2.61 -0.04 0.27; O -0.67 -2.29 -1.66; O 2.81 -0.96 0.41; O 2.28 1.89 -0.72; O -0.58 2.89 -0.96; O -0.27 0.66 -3.07; In 0.99 2.22 -2.34; In 3.18 0.05 -1.41", "imaginary_wavenumber_cm⁻¹": 137, "over_the_lowest_site_eV": {"r²SCAN": 1.21, "HSE06": 1.17, "DD-PBE0": 1.19, "HISS": 1.37, "HSE06, relaxed": 1.19}, "prefactor_from_r²SCAN's_lowest_site_THz": {"100 °C": 24.0, "200 °C": 32.0, "300 °C": 37.0, "400 °C": 40.0}, "share_of_the_network's_resistance_in_r²SCAN": {"100 °C": "0%", "400 °C": "0%"}, "sets_the_barrier_in": ["r²SCAN", "HISS", "HSE06, relaxed"]}], "long-range_barrier_eV": {"r²SCAN": 1.21, "HSE06": 1.17, "DD-PBE0": 1.19, "HISS": 1.37, "HSE06, relaxed": 1.19}, "its_range_across_methods": {"eV": 0.2, "percent_of_their_mean": 16}, "that_barrier_plus_the_lowest_site's_formation_energy_eV": {"r²SCAN": 3.57, "HSE06": 3.8, "DD-PBE0": 4.66, "HISS": 4.75, "HSE06, relaxed": 3.85}, "plainly_relaxed_vacancies_over_the_lowest_site_in_r²SCAN_eV": {"least": 0.17, "median": 1.41}, "level_(+2/0)_between_the_lowest_forms,_from_the_conduction_edge_eV": {"r²SCAN": 0.27, "HSE06": 0.01, "DD-PBE0": -0.39, "HISS": -0.18, "HSE06, relaxed": -0.01}, "diffusivity": {"100 °C": {"log10_of_D_in_cm²/s": {"r²SCAN": -18.1, "HSE06": -15.9, "DD-PBE0": -15.8, "HISS": -17.7, "HSE06, relaxed": -16.0}, "range_in_decades": 2.3, "log10_of_D_at_the_edge": {"r²SCAN": -18.1, "HSE06": -15.9, "DD-PBE0": -25.9, "HISS": -22.4, "HSE06, relaxed": -16.2}}, "200 °C": {"log10_of_D_in_cm²/s": {"r²SCAN": -14.6, "HSE06": -12.8, "DD-PBE0": -12.8, "HISS": -14.1, "HSE06, relaxed": -13.0}, "range_in_decades": 1.8, "log10_of_D_at_the_edge": {"r²SCAN": -14.6, "HSE06": -12.9, "DD-PBE0": -20.6, "HISS": -17.7, "HSE06, relaxed": -13.1}}, "300 °C": {"log10_of_D_in_cm²/s": {"r²SCAN": -12.3, "DD-PBE0": -10.8, "HISS": -11.8, "HSE06, relaxed": -11.0}, "range_in_decades": 1.5, "log10_of_D_at_the_edge": {"r²SCAN": -12.3}}, "400 °C": {"log10_of_D_in_cm²/s": {"r²SCAN": -10.7, "HSE06": -9.5, "DD-PBE0": -9.4, "HISS": -10.2, "HSE06, relaxed": -9.6}, "range_in_decades": 1.3, "log10_of_D_at_the_edge": {"r²SCAN": -10.7, "HSE06": -9.6, "DD-PBE0": -14.6, "HISS": -12.6, "HSE06, relaxed": -9.7}}}, "Arrhenius_fit_of_D": {"activation_energy_eV": {"r²SCAN": 1.23, "HSE06": 1.06, "DD-PBE0": 1.06, "HISS": 1.25, "HSE06, relaxed": 1.07}, "log10_of_D0_in_cm²/s": {"r²SCAN": -1.4, "HSE06": -1.6, "DD-PBE0": -1.5, "HISS": -0.9, "HSE06, relaxed": -1.6}}, "notes": ["The defect was undone at 38 minima of charge +2, and the film gained under 0.05 eV at each."], "run_times": ["rough r²SCAN relaxations of a search, in our DFT code, 180 runs (162 atoms): 38 to 1,283 s each on 4 vCPUs (AMD EPYC, Intel Xeon).", "rough r²SCAN searches for saddles, from guesses or nudged elastic bands, with their descents, in our DFT code, 210 runs (161 atoms): 758 to 4,860 s each on 4 vCPUs (AMD EPYC, Intel Xeon).", "r²SCAN relaxation and single point, in our DFT code, 9 runs (161 atoms): 12 to 18 s each on one H200.", "single points in HSE06, DD-PBE0, HISS, with the search for lower states, in our DFT code, 14 runs (161 atoms): 36 to 49 s each on one H200.", "HSE06 relaxation and single point, in our DFT code, 9 runs (161 atoms): 19 to 25 s each on one H200.", "the whole cell's rough r²SCAN force constants, by finite differences, in our DFT code, 12 runs (161 atoms): 100 to 138 s each on one H200.", "single points in HSE06, DD-PBE0, HISS, with the search for lower states, in our DFT code (161 atoms): 40 s on one H100.", "r²SCAN saddle search and single point, in our DFT code, 5 runs (161 atoms): 12 to 18 s each on one H200.", "HSE06 saddle search and single point, in our DFT code, 6 runs (161 atoms): 24 to 31 s each on one H200.", "r²SCAN saddle search and single point, in our DFT code (161 atoms): 14 s on one H100.", "the molecule O₂ in each method, in our DFT code (2 atoms): 54 s on one H200."]}